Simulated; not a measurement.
{"material": "Pm-3m Rb₃AuO(100) on Cmc2₁ Rb₂Se₃(010)", "family": "junctions of semiconductors and insulators", "design": {"substrate": "Rb2Se3", "film": "Rb3AuO", "fit": 1}, "method": "One abrupt interface between two stoichiometric slabs in vacuum, at 0 K, with the film strained to the substrate. Indices are on the axes of each space group's standard setting. Each crystal was relaxed beforehand in r²SCAN+rVV10 in VASP. The learned potential PET-MAD ranked its faces and endings, and with D3 chose the arrangement, and but for magnetic metals and some other magnets set the film's thinning and inner displacements and each slab's far face, which DFT holds as they are. r²SCAN+rVV10 in our DFT code (PAW, 480 eV, dipole correction) relaxed up to 6 Å on each side of the interface, and the same atoms of each slab alone, for up to three pairs of endings. The values are those of the pair with the highest work of separation less the cost of its two cuts, which is the potential's less what the bare slabs gain in DFT. Band edges are those of the unstrained bulk crystals in HSE06, plus any spin–orbit shift from r²SCAN in VASP, lined up by the atoms' potentials in each slab's middle, and followed to the interface along any field there.", "check_against_measurements": {"summary": "The valence offsets were compared with published measurements on 103 pairs, whatever face was measured, and the conduction offsets on 40, many of them derived from measured gaps. They were 0.91 and 0.93 eV off (root mean square). Half of the valence offsets were within 0.38 eV, but 19 missed by over 1 eV, and the worst by 3.9 eV. Sorted afterwards, those with a face that is said to be made neutral by a partly filled plane, or with a warning of a field, did no better than predicting no change, and those with a gap of over 6 eV were about 1.2 eV off. The work and the dipole are unchecked. About a fifth of the library was added after this comparison: most of its magnets, ordered alloys and semimetals, every crystal of over 24 atoms, and those with Pr, Nd or a noble gas.", "properties": {"valence offset": {"bar": "missed, with a mean error in a change of 0.92 eV, against a bar of 0.35 and 1.76 for predicting no change", "least_change_taken_as_resolved": "0.95 eV"}, "conduction offset": {"bar": "missed, with a mean error in a change of 0.70 eV, against a bar of 0.35 and 1.42 for predicting no change", "least_change_taken_as_resolved": "0.95 eV"}}}, "warnings": ["Nothing tests how far the two crystals would react in time, or whether this interface could be grown. Other faces, endings or oxygen contents can give very different values."], "caution": "Some of these results are doubtful; see the notes after them.", "substrate": {"formula": "Rb2Se3", "space_group": "Cmc2_1", "lattice_lengths_A": [7.808, 10.818, 7.88], "face": "(010)", "cells_in_the_ending": 1, "outer_planes_before_relaxing": "Rb₂, Se₂ at 0.9 Å, Se at 1.5 Å, Se at 2.3 Å", "on_the_relaxed_bare_face": "each element's outermost atom lies at a depth of 0.0 Å for Rb and 0.7 Å for Se", "hse06_gap_eV": 1.54, "r2scan_rvv10_gap_without_spin_orbit_coupling_eV": 0.94, "spin_orbit_coupling_included": true, "bare_ionisation_energy_eV": 3.64, "bare_electron_affinity_eV": 2.1}, "film": {"formula": "Rb3AuO", "space_group": "Pm-3m", "lattice_lengths_A": [5.462, 5.462, 5.462], "face": "(100)", "cells_in_the_ending": 2, "outer_planes_before_relaxing": "Rb₂O, Rb₂Au₂ at 2.7 Å", "on_the_relaxed_bare_face": "each element's outermost atom lies at a depth of 0.0 Å for Rb, 0.3 Å for O and 2.8 Å for Au", "note": "The lattice lengths are the unstrained crystal's, and the bare levels the strained film's.", "hse06_gap_eV": 0.97, "r2scan_rvv10_gap_without_spin_orbit_coupling_eV": 0.21, "spin_orbit_coupling_included": true, "bare_ionisation_energy_eV": 2.83, "bare_electron_affinity_eV": 1.86}, "fit": "4 cells of Rb₃AuO(100) on 2 of Rb₂Se₃(010), with [001] along [10-1], in 123.1 Å² and 200 atoms; the film is strained by +2.0% and +1.1% in the plane and −0.3% along its normal", "values": {"valence_offset_eV": 0.8, "conduction_offset_eV": 0.23, "work_of_separation_J_per_m2": 0.48, "shortest_distance_across_A": 2.7, "interface_dipole_eV": -0.01, "alignment": "staggered (type II), with the lower conduction edge in Rb₂Se₃ and the higher valence edge in Rb₃AuO"}, "standard_errors": {"valence_offset_eV": 0.2, "conduction_offset_eV": 0.2, "interface_dipole_eV": 0.2}, "definitions": {"valence_offset_eV": "The film's valence edge less the substrate's.", "conduction_offset_eV": "The film's conduction edge less the substrate's.", "work_of_separation_J_per_m2": "The energy to part the interface into two relaxed slabs, with the film still strained.", "shortest_distance_across_A": "The shortest distance between an atom of the substrate and one of the film.", "interface_dipole_eV": "How far joining raises the film's levels against the substrate's, from where a common vacuum level puts them.", "standard_errors": "Rough allowances for tied endings, a field in a slab, charge in r²SCAN's bands or a semimetal's gap on the k-mesh. They aren't statistical, and leave out the method's own error."}, "search": ["the learned potential PET-MAD, with D3's dispersion, relaxed 32 placings of 2 pairs of endings, and has a work of separation of 0.49 J/m² for this one", "Rb₂Se₃ ends, before relaxing and in one cell of its face, in Rb₂, Se₂ at 0.9 Å, Se at 1.5 Å, Se at 2.3 Å", "Rb₃AuO(100) is made neutral by a partly filled outer plane, and ends, before relaxing and in 2 cells of its face, in Rb₂O, Rb₂Au₂ at 2.7 Å"], "other_endings": ["in the same DFT with Rb₃AuO ending in RbAu, Rb₄O₂ at 2.7 Å, which ranks 0.19 J/m² behind: valence offset +0.88 eV, conduction offset +0.31 eV, dipole +0.08 eV and work of separation 0.27 J/m², with a bare ionisation energy of 2.84 eV for Rb₃AuO and Au–Rb nearest across (its joined cell's furthest atom, of Rb, moved 1.55 Å; less sure, for a field in a slab, charge in r²SCAN's own bands, a rearranged joined cell and the start of a reaction or of mixing)"], "bonding": "shortest distance across 2.70 Å (O–Rb, the film's atom first); contacts within 1.17 times their covalent radii and 0.7 Å of both atoms' shortest: O–Rb 3.3 per nm² at 2.70–2.98 Å, Rb–Se 8.9 per nm² at 3.28–3.77 Å, Rb–Rb 1.6 per nm² at 3.38–4.66 Å, Au–Rb 0.8 per nm² at 3.97 Å", "structure": {"cell_A": [[7.808, 7.88, 0.0], [-7.808, 7.88, 0.0], [0.0, 0.0, 67.2]], "symbols": "Rb Rb Se Se Se Se Se Se Rb Rb Rb Rb Se Se Se Se Se Se Rb Rb Rb Rb Se Se Se Se Se Se Rb Rb Rb Rb Se Se Se Se Se Se Rb Rb Rb Rb Se Se Se Se Se Se Rb Rb Rb Rb Se Se Se Se Se Se Rb Rb Rb Rb Se Se Se Se Se Se Rb Rb Rb Rb Se Se Se Se Se Se Rb Rb Rb Rb Se Se Se Se Se Se Rb Rb Rb Rb Se Se Se Se Se Se Rb Rb Rb Rb O Rb Au Rb Au Rb Rb O Rb Rb O Rb Au Rb Au Rb Rb O Rb Rb O Rb Au Rb Au Rb Rb O Rb Rb O Rb Au Rb Au Rb Rb O Rb Rb O Rb Au Rb Au Rb Rb O Rb Rb O Rb Au Rb Au Rb Rb O Rb Rb O Rb Au Rb Au Rb Rb O Rb Rb O Rb Au Rb Au Rb Rb O Rb Rb O Rb Au Rb Au Rb Rb O Rb Rb O Rb Au Rb Au Rb Rb O", "substrate_atoms": 100, "positions_from_the_learned_potential_A": [[-3.91, 7.72, 6.91], [-0.01, 2.42, 7.0], [-1.89, 13.03, 7.64], [1.89, 5.15, 7.65], [0.0, 6.53, 8.12], [-3.91, 10.5, 8.98], [-2.02, 9.11, 9.49], [-5.8, 9.11, 9.49], [3.9, 6.13, 10.28], [-0.0, 3.98, 10.48], [0.0, 0.0, 12.15], [-3.9, 10.1, 12.37], [2.03, 5.16, 13.07], [-2.03, 13.04, 13.07], [3.9, 6.56, 13.6], [-0.0, 2.62, 14.42], [-5.94, 9.1, 14.95], [-1.87, 9.1, 14.95], [-0.0, 6.16, 15.65], [3.9, 3.94, 15.87], [-3.9, 7.88, 17.56], [0.0, 2.22, 17.78], [-1.87, 13.04, 18.48], [1.87, 5.16, 18.48], [0.0, 6.56, 19.01], [-3.9, 10.5, 19.83], [-2.03, 9.1, 20.36], [-5.77, 9.1, 20.36], [3.9, 6.16, 21.06], [-0.0, 3.94, 21.28], [0.0, 0.0, 22.97], [-3.9, 10.1, 23.19], [2.03, 5.16, 23.89], [-2.03, 13.04, 23.89], [3.9, 6.56, 24.42], [-0.0, 2.62, 25.24], [-5.94, 9.1, 25.77], [-1.87, 9.1, 25.77], [-0.0, 6.16, 26.47], [3.9, 3.94, 26.69], [-3.92, 8.0, 28.45], [-0.05, 2.19, 28.6], [-1.87, 13.02, 29.4], [1.89, 5.14, 29.38], [0.0, 6.56, 29.79], [-3.95, 10.65, 30.77], [-2.06, 9.34, 31.43], [-5.83, 9.25, 31.26], [3.95, 6.16, 31.97], [-0.36, 3.97, 31.97], [3.9, 7.72, 6.91], [-0.01, 10.3, 7.0], [-1.89, 5.15, 7.64], [1.89, 13.03, 7.65], [0.0, 14.41, 8.12], [3.9, 10.5, 8.98], [5.79, 9.11, 9.49], [2.01, 9.11, 9.49], [-3.9, 6.13, 10.28], [-0.0, 11.86, 10.48], [-0.0, 7.88, 12.15], [3.9, 10.1, 12.37], [2.03, 13.04, 13.07], [-2.03, 5.16, 13.07], [-3.9, 6.56, 13.6], [-0.0, 10.5, 14.42], [1.87, 9.1, 14.95], [5.94, 9.1, 14.95], [-0.0, 14.04, 15.65], [-3.9, 3.94, 15.87], [3.9, 7.88, 17.56], [-0.0, 10.1, 17.78], [-1.87, 5.16, 18.48], [1.87, 13.04, 18.48], [0.0, 14.44, 19.01], [3.9, 10.5, 19.83], [5.77, 9.1, 20.36], [2.03, 9.1, 20.36], [-3.9, 6.16, 21.06], [-0.0, 11.82, 21.28], [-0.0, 7.88, 22.97], [3.9, 10.1, 23.19], [2.03, 13.04, 23.89], [-2.03, 5.16, 23.89], [-3.9, 6.56, 24.42], [-0.0, 10.5, 25.24], [1.87, 9.1, 25.77], [5.94, 9.1, 25.77], [-0.0, 14.04, 26.47], [-3.9, 3.94, 26.69], [3.9, 7.77, 28.3], [-0.0, 10.08, 28.62], [-1.91, 5.23, 29.2], [1.94, 13.09, 29.21], [0.04, 14.41, 29.82], [3.98, 10.28, 30.59], [5.83, 8.98, 31.38], [2.08, 8.95, 31.19], [-3.84, 6.17, 31.88], [0.52, 11.79, 32.03], [2.7, 9.86, 59.76], [2.95, 5.7, 60.29], [4.41, 8.15, 59.98], [5.1, 7.45, 57.57], [0.39, 8.26, 57.52], [0.44, 12.18, 57.51], [-3.18, 11.87, 57.18], [2.59, 9.99, 55.08], [2.47, 6.17, 55.01], [4.53, 8.03, 54.94], [-1.33, 13.96, 54.6], [-1.29, 9.98, 54.79], [0.6, 12.0, 54.97], [4.53, 8.04, 52.2], [0.62, 8.04, 52.2], [0.62, 11.98, 52.2], [-3.28, 11.98, 52.2], [2.57, 10.01, 49.48], [2.57, 6.07, 49.48], [4.53, 8.04, 49.48], [-1.33, 13.95, 49.48], [-1.33, 10.01, 49.48], [0.62, 11.98, 49.48], [4.53, 8.04, 46.76], [0.62, 8.04, 46.76], [0.62, 11.98, 46.76], [-3.28, 11.98, 46.76], [2.57, 10.01, 44.04], [2.57, 6.07, 44.04], [4.53, 8.04, 44.04], [-1.33, 13.95, 44.04], [-1.33, 10.01, 44.04], [0.62, 11.98, 44.04], [4.53, 8.04, 41.31], [0.62, 8.04, 41.31], [0.62, 11.98, 41.31], [-3.28, 11.98, 41.31], [2.48, 9.88, 38.96], [2.7, 5.98, 38.49], [4.6, 8.01, 38.61], [-1.18, 14.02, 38.55], [-1.35, 10.0, 38.29], [0.62, 11.97, 38.6], [4.62, 8.25, 36.07], [1.01, 8.13, 36.32], [0.91, 11.8, 35.9], [-2.86, 12.61, 35.66], [0.35, 15.0, 33.37], [-0.21, 7.39, 33.33], [2.13, 13.15, 33.84], [-1.2, 5.92, 59.76], [-0.95, 1.76, 60.29], [0.5, 4.21, 59.98], [1.2, 3.51, 57.57], [-3.51, 4.32, 57.52], [-3.47, 8.24, 57.51], [-7.08, 7.93, 57.18], [-1.31, 6.05, 55.08], [-1.43, 2.23, 55.01], [0.62, 4.09, 54.94], [-5.24, 10.02, 54.6], [-5.19, 6.04, 54.79], [-3.3, 8.06, 54.97], [0.62, 4.1, 52.2], [-3.28, 4.1, 52.2], [-3.28, 8.04, 52.2], [-7.19, 8.04, 52.2], [-1.33, 6.07, 49.48], [-1.33, 2.13, 49.48], [0.62, 4.1, 49.48], [-5.23, 10.01, 49.48], [-5.23, 6.07, 49.48], [-3.28, 8.04, 49.48], [0.62, 4.1, 46.76], [-3.28, 4.1, 46.76], [-3.28, 8.04, 46.76], [-7.19, 8.04, 46.76], [-1.33, 6.07, 44.04], [-1.33, 2.13, 44.04], [0.62, 4.1, 44.04], [-5.23, 10.01, 44.04], [-5.23, 6.07, 44.04], [-3.28, 8.04, 44.04], [0.62, 4.1, 41.31], [-3.28, 4.1, 41.31], [-3.28, 8.04, 41.31], [-7.19, 8.04, 41.31], [-1.27, 6.21, 38.64], [-1.2, 2.1, 38.92], [0.63, 4.18, 38.56], [-5.12, 10.12, 38.5], [-5.27, 6.16, 38.71], [-3.31, 8.07, 38.52], [-0.05, 4.23, 35.88], [-3.33, 3.75, 37.1], [-3.67, 6.51, 35.4], [-7.15, 8.49, 36.33], [-4.15, 9.96, 34.08], [4.13, 11.25, 33.81], [-1.71, 5.33, 33.87]], "relaxed_positions_A": [[-3.91, 7.72, 6.91], [-0.01, 2.42, 7.0], [-1.89, 13.03, 7.64], [1.89, 5.15, 7.65], [0.0, 6.53, 8.12], [-3.91, 10.5, 8.98], [-2.02, 9.11, 9.49], [-5.8, 9.11, 9.49], [3.9, 6.13, 10.28], [-0.0, 3.98, 10.48], [0.0, 0.0, 12.15], [-3.9, 10.1, 12.37], [2.03, 5.16, 13.07], [-2.03, 13.04, 13.07], [3.9, 6.56, 13.6], [0.0, 2.62, 14.42], [-5.94, 9.1, 14.95], [-1.87, 9.1, 14.95], [0.0, 6.16, 15.65], [3.9, 3.94, 15.87], [-3.9, 7.88, 17.56], [0.0, 2.22, 17.78], [-1.87, 13.04, 18.48], [1.87, 5.16, 18.48], [0.0, 6.56, 19.01], [-3.9, 10.5, 19.83], [-2.03, 9.1, 20.36], [-5.77, 9.1, 20.36], [3.9, 6.16, 21.06], [0.0, 3.94, 21.28], [0.0, 0.0, 22.97], [-3.9, 10.1, 23.19], [2.03, 5.16, 23.89], [-2.03, 13.04, 23.89], [3.9, 6.56, 24.42], [0.0, 2.62, 25.24], [-5.94, 9.1, 25.77], [-1.87, 9.1, 25.77], [0.0, 6.16, 26.47], [3.9, 3.94, 26.69], [-3.91, 8.01, 28.49], [-0.05, 2.2, 28.62], [-1.87, 13.01, 29.37], [1.89, 5.14, 29.36], [0.01, 6.56, 29.78], [-3.95, 10.66, 30.81], [-2.07, 9.34, 31.42], [-5.83, 9.25, 31.29], [3.97, 6.16, 31.97], [-0.36, 3.97, 31.97], [3.9, 7.72, 6.91], [-0.01, 10.3, 7.0], [-1.89, 5.15, 7.64], [1.89, 13.03, 7.65], [0.0, 14.41, 8.12], [3.9, 10.5, 8.98], [5.79, 9.11, 9.49], [2.01, 9.11, 9.49], [-3.9, 6.13, 10.28], [-0.0, 11.86, 10.48], [0.0, 7.88, 12.15], [3.9, 10.1, 12.37], [2.03, 13.04, 13.07], [-2.03, 5.16, 13.07], [-3.9, 6.56, 13.6], [0.0, 10.5, 14.42], [1.87, 9.1, 14.95], [5.94, 9.1, 14.95], [0.0, 14.04, 15.65], [-3.9, 3.94, 15.87], [3.9, 7.88, 17.56], [0.0, 10.1, 17.78], [-1.87, 5.16, 18.48], [1.87, 13.04, 18.48], [0.0, 14.44, 19.01], [3.9, 10.5, 19.83], [5.77, 9.1, 20.36], [2.03, 9.1, 20.36], [-3.9, 6.16, 21.06], [0.0, 11.82, 21.28], [0.0, 7.88, 22.97], [3.9, 10.1, 23.19], [2.03, 13.04, 23.89], [-2.03, 5.16, 23.89], [-3.9, 6.56, 24.42], [0.0, 10.5, 25.24], [1.87, 9.1, 25.77], [5.94, 9.1, 25.77], [0.0, 14.04, 26.47], [-3.9, 3.94, 26.69], [3.91, 7.79, 28.32], [0.0, 10.09, 28.64], [-1.9, 5.24, 29.19], [1.94, 13.09, 29.2], [0.03, 14.41, 29.81], [3.97, 10.28, 30.6], [5.83, 8.97, 31.35], [2.09, 8.94, 31.2], [-3.83, 6.18, 31.91], [0.53, 11.79, 32.05], [2.7, 9.86, 59.73], [2.95, 5.69, 60.26], [4.41, 8.14, 59.96], [5.1, 7.44, 57.54], [0.39, 8.25, 57.49], [0.44, 12.18, 57.48], [-3.18, 11.86, 57.15], [2.59, 9.98, 55.05], [2.48, 6.16, 54.98], [4.53, 8.02, 54.92], [-1.33, 13.95, 54.58], [-1.29, 9.97, 54.77], [0.61, 11.99, 54.95], [4.53, 8.03, 52.18], [0.62, 8.03, 52.18], [0.62, 11.97, 52.18], [-3.28, 11.97, 52.18], [2.58, 10.0, 49.45], [2.58, 6.06, 49.45], [4.53, 8.03, 49.45], [-1.33, 13.94, 49.45], [-1.33, 10.0, 49.45], [0.62, 11.97, 49.45], [4.53, 8.03, 46.73], [0.62, 8.03, 46.73], [0.62, 11.97, 46.73], [-3.28, 11.97, 46.73], [2.58, 10.0, 44.01], [2.58, 6.06, 44.01], [4.53, 8.03, 44.01], [-1.33, 13.94, 44.01], [-1.33, 10.0, 44.01], [0.62, 11.97, 44.01], [4.53, 8.03, 41.29], [0.62, 8.03, 41.29], [0.62, 11.97, 41.29], [-3.28, 11.97, 41.29], [2.47, 9.88, 38.95], [2.69, 5.97, 38.47], [4.59, 8.0, 38.6], [-1.19, 14.01, 38.53], [-1.36, 10.0, 38.26], [0.61, 11.96, 38.58], [4.62, 8.28, 36.07], [0.99, 8.13, 36.33], [0.93, 11.79, 35.9], [-2.82, 12.67, 35.55], [0.35, 15.01, 33.37], [-0.23, 7.39, 33.31], [2.13, 13.16, 33.82], [-1.2, 5.92, 59.73], [-0.95, 1.75, 60.26], [0.51, 4.2, 59.96], [1.2, 3.5, 57.54], [-3.51, 4.31, 57.49], [-3.47, 8.24, 57.48], [-7.08, 7.92, 57.15], [-1.31, 6.04, 55.05], [-1.43, 2.22, 54.98], [0.63, 4.08, 54.92], [-5.24, 10.01, 54.58], [-5.19, 6.03, 54.77], [-3.3, 8.05, 54.95], [0.62, 4.09, 52.18], [-3.28, 4.09, 52.18], [-3.28, 8.03, 52.18], [-7.18, 8.03, 52.18], [-1.33, 6.06, 49.45], [-1.33, 2.12, 49.45], [0.62, 4.09, 49.45], [-5.23, 10.0, 49.45], [-5.23, 6.06, 49.45], [-3.28, 8.03, 49.45], [0.62, 4.09, 46.73], [-3.28, 4.09, 46.73], [-3.28, 8.03, 46.73], [-7.18, 8.03, 46.73], [-1.33, 6.06, 44.01], [-1.33, 2.12, 44.01], [0.62, 4.09, 44.01], [-5.23, 10.0, 44.01], [-5.23, 6.06, 44.01], [-3.28, 8.03, 44.01], [0.62, 4.09, 41.29], [-3.28, 4.09, 41.29], [-3.28, 8.03, 41.29], [-7.18, 8.03, 41.29], [-1.26, 6.22, 38.64], [-1.19, 2.08, 38.93], [0.63, 4.16, 38.54], [-5.14, 10.11, 38.52], [-5.28, 6.14, 38.7], [-3.31, 8.05, 38.48], [-0.08, 4.21, 35.89], [-3.33, 3.76, 37.11], [-3.67, 6.54, 35.43], [-7.14, 8.51, 36.31], [-4.16, 9.95, 34.14], [4.13, 11.27, 33.82], [-1.73, 5.34, 33.85]], "largest_force_eV_per_A": 0.04}, "notes_on_the_results": {"warnings": ["The slab of Rb₃AuO carries a field, by which its levels are put 0.14 eV higher at the interface than in its middle. The values are less sure for that.", "Rb₃AuO's bare levels, and so the dipole, are those of its partly filled plane, and may be far from a real surface's. So may the line-up, where the crystals hardly bond.", "In r²SCAN's narrower gaps the two crystals' bands overlap, so charge that passes between them may make the offsets too small.", "The joined cell has rearranged, moving an atom of O in Rb₃AuO by 3.2 Å, and another search could end elsewhere.", "The crystals have begun to react or mix, and the values include that. These atoms have lost at least half of their shortest bonds to their own crystal, and are bonded to the other: 2 Rb of Rb₃AuO (from O to Se).", "In the joined cell, through much of the slab of Rb₃AuO, some distances between neighbours have changed by about 0.5 Å beyond any strain, so it may no longer have the structure that is named."]}, "run_times": ["structure search with the learned potential PET-MAD and D3 (200 atoms): 590 s on 16 vCPUs (AMD EPYC).", "r²SCAN+rVV10 potentials and edges of a bulk crystal in our DFT code, 2 runs (5 to 10 atoms): 10 s each on 16 vCPUs (AMD EPYC, Intel Xeon).", "HSE06 band edges of a bulk crystal in our DFT code, 2 runs (5 to 10 atoms): 9 to 28 s each on 16 vCPUs (AMD EPYC).", "r²SCAN+rVV10 relaxation of a slab in our DFT code, 5 runs (100 to 200 atoms): 99 to 1,029 s each on 16 vCPUs (AMD EPYC, Intel Xeon).", "r²SCAN+rVV10 single point of a slab in our DFT code, 5 runs (100 to 200 atoms): 53 to 432 s each on 16 vCPUs (AMD EPYC, Intel Xeon)."]}